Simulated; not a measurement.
{"formula": "Fr2AuBr7", "space_group": "I4/mmm", "property": "Bader charges", "method": {"name": "r²SCAN+rVV10, with Bader's analysis of the density", "program": "our DFT code", "known_error": "In our tests on over 100 crystals, our DFT code's and VASP's mean charges of an element differed by 0.01 e in the median, and by about 0.3 e at most, in perchlorates, where our DFT code's match a calculation with all the electrons."}, "notes": ["Sites are numbered by element in the order of the structure's list, and are given only where an element's atoms differ by 0.05 e or more.", "A Bader charge is not an oxidation state: in a salt it's usually smaller, and in an alloy it also counts how the atoms share the space.", "Our own script averages the atoms' charges, and gives any maximum of the density on a bond between two like atoms of a non-metal or metalloid to those atoms.", "The values leave out spin–orbit coupling.", "The remaining notes are on the crystal's structure and ground state.", "Nearly all the compounds of Fr from which the hull is built are copies of like elements' compounds, so a missing competing phase is likelier than usual.", "In our tests on compounds of Rh, Ir, Pd, Pt or Au with oxygen or a halogen, the gap in r²SCAN+rVV10 was typically 30 to 50% narrower than HSE06's, which may itself be too wide.", "With spin–orbit coupling a gap in r²SCAN+rVV10 is usually too narrow, so it needn't be nearer the real one than the gap without."], "values": {"mean_charges_e": {"Fr": 0.88, "Au": 0.5, "Br": -0.32}, "charges_of_unlike_sites_e": {"Br1": 0.03, "Br2": -0.4, "Br3": -0.37}, "mean_basin_volumes_Å3": {"Fr": 46.1, "Au": 19.4, "Br": 35.9}}, "structure": {"cell": {"a": 8.018, "c": 11.298}, "sites": [["Fr", "4d", 0, 0.5, 0.25], ["Au", "2a", 0, 0, 0], ["Br", "2b", 0, 0, 0.5], ["Br", "4e", 0, 0, 0.2738], ["Br", "8h", 0.2172, 0.2172, 0]], "relaxed_in": "r²SCAN+rVV10", "starting_structure": "a guess, made by putting other elements into another crystal's structure, with its cell estimated from like compounds, by learned potentials and a fit to DFT's volumes"}, "ground_state": {"method": "r²SCAN+rVV10", "program": "our DFT code", "energy_above_hull_meV_per_atom": 0, "magnetic_order": "none"}, "run_times": {"this_property": ["Our DFT code, r²SCAN+rVV10 single point with Bader charges (10 atoms, 5×5×5 k-mesh): 31 s on 4 vCPUs (Intel Xeon)."]}}